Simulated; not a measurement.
{"material": "Fm-3m Ir(110) on Pnma La₂TiO₅(001)", "family": "metals on semiconductors and insulators", "design": {"substrate": "La2TiO5", "film": "Ir", "fit": 1}, "method": "One abrupt interface between two stoichiometric slabs in vacuum, at 0 K, with the film strained to the substrate. Indices are on the axes of each space group's standard setting. Each crystal was relaxed beforehand in r²SCAN+rVV10 in VASP. The learned potential PET-MAD ranked its faces and endings, and with D3 chose the arrangement, and but for magnetic metals and some other magnets set the film's thinning and inner displacements and each slab's far face, which DFT holds as they are. r²SCAN+rVV10 in our DFT code (PAW, 480 eV, dipole correction) relaxed up to 6 Å on each side of the interface, and the same atoms of each slab alone, for up to three pairs of endings. The values are those of the pair with the highest work of separation less the cost of its two cuts, which is the potential's less what the bare slabs gain in DFT. Band edges are those of the unstrained bulk crystals in HSE06, plus any spin–orbit shift from r²SCAN in VASP, lined up by the atoms' potentials in each slab's middle, and followed to the interface along any field there.", "check_against_measurements": {"summary": "The barriers were compared with published measurements on 249 pairs, whatever face was measured and with a pair's two barriers related by its measured gap, and were 0.45 eV off for electrons and 0.53 for holes (root mean square), with the largest misses on wide gaps. Their differences between two substrates under one metal beat predicting none, though for electrons only narrowly without the gaps of over 5 eV, but those between two metals on one substrate didn't: they were 0.44 eV off against 0.38, though 70% of those measured at 0.2 eV or more had the right sign. The works were compared with those of 62 pairs, mostly from liquid drops on ceramics or glass and then raised by 28% (the median by which the solid metals' calculated surface energies exceed their liquids' measured surface tensions), and were 0.76 J/m² too high on average, most of all on nitrides, SiC and diamond, and their differences were worse than predicting none (1.04 against 0.54 J/m²). The dipole is unchecked. Where two metals' barriers were calculated to differ by 0.65 eV or more, the measured difference was typically a third of that, so a ranking of metals is the calculation's, and may not hold in real contacts. The 25 electron barriers that were calculated at 0.6 eV or less, with 1.5 eV or more for holes, were 0.5 eV too low on average. About a fifth of the library was added after this comparison: most of its magnets, ordered alloys and semimetals, every crystal of over 24 atoms, and those with Pr, Nd or a noble gas. Eleven electron barriers with those metals, seven of them Cr's, were then 0.77 eV off, or 0.43 without Cr on BN, which was 2.2 eV too low. Three more were stopped unfinished.", "properties": {"electron barrier": {"bar": "missed, with an error in a change of substrate of 0.63 eV, against a bar of 0.40 and 1.31 for predicting no change", "least_change_taken_as_resolved": "0.65 eV"}, "hole barrier": {"bar": "missed, with an error in a change of substrate of 0.80 eV, against a bar of 0.40 and 1.71 for predicting no change", "least_change_taken_as_resolved": "0.8 eV"}}, "failed": {"a barrier's change between two metals on one substrate": "an error of 0.44 eV, against a bar of 0.40 and 0.38 for predicting no change", "work of separation": "an error in a change of 1.04 J/m², against a bar of 0.45 and 0.54 for predicting no change"}}, "known_limit": "Against measurements of liquid metals on crystals with a gap, this method's works of separation did worse than predicting no change. They are those of ideal, clean faces, and can be many times the measured ones, above all on diamond, SiC and nitrides.", "warnings": ["Only those faces of La₂TiO₅ that have small cells were tried, so it may have one of lower energy.", "Nothing tests how far the two crystals would react in time, or whether this interface could be grown. Other faces, endings or oxygen contents can give very different values."], "substrate": {"formula": "La2TiO5", "space_group": "Pnma", "lattice_lengths_A": [10.996, 3.919, 11.378], "face": "(001)", "cells_in_the_ending": 1, "outer_planes_before_relaxing": "O, La at 0.3 Å, TiO₂ at 1.0 Å, O at 1.5 Å", "on_the_relaxed_bare_face": "each element's outermost atom lies at a depth of 0.0 Å for O, 0.2 Å for La and 0.9 Å for Ti", "hse06_gap_eV": 5.09, "r2scan_rvv10_gap_without_spin_orbit_coupling_eV": 3.82, "spin_orbit_coupling_included": true, "bare_ionisation_energy_eV": 6.05, "bare_electron_affinity_eV": 0.96}, "film": {"formula": "Ir", "space_group": "Fm-3m", "lattice_lengths_A": [3.833, 3.833, 3.833], "face": "(110)", "cells_in_the_ending": 1, "outer_planes_before_relaxing": "Ir, Ir at 1.4 Å, Ir at 2.7 Å", "note": "The lattice lengths are the unstrained crystal's, and the bare levels the strained film's.", "bare_work_function_eV": 5.0}, "fit": "4 cells of Ir(110) on 1 of La₂TiO₅(001), with [001] along [010], in 43.1 Å² and 100 atoms; the film is strained by +2.3% and +1.4% in the plane and −0.8% along its normal", "values": {"electron_barrier_eV": 1.94, "hole_barrier_eV": 3.16, "work_of_separation_J_per_m2": 2.25, "shortest_distance_across_A": 2.0, "interface_dipole_eV": 2.11}, "standard_errors": {}, "definitions": {"electron_barrier_eV": "The substrate's conduction edge less the Fermi level.", "hole_barrier_eV": "The Fermi level less the substrate's valence edge.", "work_of_separation_J_per_m2": "The energy to part the interface into two relaxed slabs, with the film still strained.", "shortest_distance_across_A": "The shortest distance between an atom of the substrate and one of the film.", "interface_dipole_eV": "How far joining raises the film's levels against the substrate's, from where a common vacuum level puts them."}, "search": ["the learned potential PET-MAD, with D3's dispersion, relaxed 30 placings of 3 pairs of endings, and has a work of separation of 2.12 J/m² for this one", "La₂TiO₅ ends, before relaxing and in one cell of its face, in O, La at 0.3 Å, TiO₂ at 1.0 Å, O at 1.5 Å"], "other_endings": ["in the same DFT with La₂TiO₅ ending in O, La at 0.5 Å, O at 0.8 Å, TiO at 2.6 Å (the cut goes through a plane of TiO₂, and leaves it partly filled, with O), which ranks 0.97 J/m² behind: electron barrier 1.28 eV, hole barrier 3.81 eV, dipole +3.15 eV and work of separation 1.39 J/m², with a bare ionisation energy of 5.66 eV for La₂TiO₅ and Ir–O nearest across (its joined cell's furthest atom, of O, moved 0.81 Å)", "in the same DFT with La₂TiO₅ ending in La, O at 0.3 Å, TiO₂ at 2.0 Å, O at 2.6 Å, which ranks 1.09 J/m² behind: electron barrier 2.70 eV, hole barrier 2.40 eV, dipole +2.95 eV and work of separation 1.21 J/m², with a bare ionisation energy of 4.45 eV for La₂TiO₅ and Ir–O nearest across (its joined cell's furthest atom, of O, moved 2.11 Å; less sure, for a rearranged joined cell)"], "bonding": "shortest distance across 2.00 Å (Ir–O, the film's atom first); contacts within 1.17 times their covalent radii and 0.7 Å of both atoms' shortest: Ir–O 7.0 per nm² at 2.00–2.10 Å, Ir–Ti 2.3 per nm² at 2.75 Å, Ir–La 4.6 per nm² at 3.33–3.56 Å", "structure": {"cell_A": [[3.919, 0.0, 0.0], [0.0, 10.996, 0.0], [0.0, 0.0, 48.0]], "symbols": "O La O O Ti O La O O La O Ti O O La O O La O O Ti O La O O La O Ti O O La O O La O O Ti O La O O La O Ti O O La O O La O O Ti O La O O La O Ti O O La O Ir Ir Ir Ir Ir Ir Ir Ir Ir Ir Ir Ir Ir Ir Ir Ir Ir Ir Ir Ir Ir Ir Ir Ir Ir Ir Ir Ir Ir Ir Ir Ir Ir Ir Ir Ir", "substrate_atoms": 64, "positions_from_the_learned_potential_A": [[2.94, 2.51, 7.1], [0.98, 3.83, 7.33], [2.94, 5.24, 7.96], [2.95, 8.78, 7.67], [0.97, 8.96, 8.1], [0.98, 10.55, 8.8], [2.94, 1.13, 9.01], [0.98, 2.5, 9.23], [0.98, 7.91, 9.53], [2.94, 6.41, 9.83], [0.98, 5.17, 10.62], [0.99, 3.42, 10.9], [2.94, 2.94, 10.92], [2.94, 10.93, 11.17], [0.98, 9.54, 11.59], [2.94, 8.01, 11.91], [0.98, 3.0, 12.69], [2.94, 1.49, 13.0], [0.98, 0.09, 13.46], [0.98, 8.11, 13.72], [2.94, 7.63, 13.76], [2.94, 5.91, 14.23], [0.98, 4.45, 14.74], [2.94, 3.09, 14.9], [2.94, 8.59, 15.39], [0.98, 9.94, 15.55], [2.94, 0.41, 16.06], [2.94, 2.13, 16.53], [0.98, 2.61, 16.57], [0.98, 5.59, 16.83], [2.94, 6.99, 17.29], [0.98, 8.5, 17.6], [2.94, 2.49, 18.38], [0.98, 4.0, 18.69], [2.94, 5.41, 19.15], [2.94, 8.38, 19.41], [0.98, 8.87, 19.44], [0.98, 10.59, 19.92], [2.94, 1.05, 20.43], [0.98, 2.41, 20.59], [0.98, 7.91, 21.07], [2.94, 6.55, 21.24], [0.98, 5.09, 21.74], [0.98, 3.37, 22.22], [2.94, 2.88, 22.26], [2.94, 10.9, 22.51], [0.98, 9.5, 22.98], [2.94, 7.99, 23.29], [0.98, 3.03, 24.09], [2.94, 1.49, 24.39], [0.98, 0.13, 24.82], [0.99, 8.01, 25.02], [2.83, 7.63, 25.1], [2.92, 5.95, 25.83], [0.96, 4.37, 26.2], [2.91, 3.04, 26.47], [2.96, 8.77, 26.55], [0.99, 10.05, 26.98], [2.93, 0.5, 27.48], [2.94, 2.13, 28.15], [0.92, 2.57, 28.2], [1.05, 5.41, 28.26], [3.02, 6.9, 28.29], [1.02, 8.23, 28.41], [1.23, 8.18, 40.9], [3.19, 9.55, 39.74], [1.23, 8.17, 38.34], [3.19, 9.55, 36.97], [1.23, 8.17, 35.66], [3.19, 9.54, 34.33], [1.22, 8.16, 32.96], [3.18, 9.58, 31.61], [1.25, 8.29, 30.41], [1.23, 10.92, 40.9], [3.19, 1.3, 39.74], [1.23, 10.92, 38.34], [3.19, 1.3, 36.97], [1.23, 10.92, 35.66], [3.19, 1.32, 34.31], [1.22, 10.93, 33.02], [3.2, 1.32, 31.56], [1.24, 10.93, 30.45], [1.23, 2.68, 40.9], [3.19, 4.05, 39.74], [1.23, 2.68, 38.34], [3.19, 4.05, 36.97], [1.23, 2.68, 35.66], [3.19, 4.05, 34.3], [1.22, 2.69, 32.89], [3.17, 4.03, 31.56], [1.3, 2.61, 30.26], [1.23, 5.43, 40.9], [3.19, 6.8, 39.74], [1.23, 5.42, 38.34], [3.19, 6.8, 36.97], [1.23, 5.42, 35.66], [3.2, 6.79, 34.32], [1.21, 5.41, 32.91], [3.17, 6.79, 31.58], [1.22, 5.37, 30.33]], "relaxed_positions_A": [[2.94, 2.51, 7.1], [0.98, 3.83, 7.33], [2.94, 5.24, 7.96], [2.95, 8.78, 7.67], [0.97, 8.96, 8.1], [0.98, 10.55, 8.8], [2.94, 1.13, 9.01], [0.98, 2.5, 9.23], [0.98, 7.91, 9.53], [2.94, 6.41, 9.83], [0.98, 5.17, 10.62], [0.99, 3.42, 10.9], [2.94, 2.94, 10.92], [2.94, 10.93, 11.17], [0.98, 9.54, 11.59], [2.94, 8.01, 11.91], [0.98, 3.0, 12.69], [2.94, 1.49, 13.0], [0.98, 0.09, 13.46], [0.98, 8.11, 13.72], [2.94, 7.63, 13.76], [2.94, 5.91, 14.23], [0.98, 4.45, 14.74], [2.94, 3.09, 14.9], [2.94, 8.59, 15.39], [0.98, 9.94, 15.55], [2.94, 0.41, 16.06], [2.94, 2.13, 16.53], [0.98, 2.61, 16.57], [0.98, 5.59, 16.83], [2.94, 6.99, 17.29], [0.98, 8.5, 17.6], [2.94, 2.49, 18.38], [0.98, 4.0, 18.69], [2.94, 5.41, 19.15], [2.94, 8.38, 19.41], [0.98, 8.87, 19.44], [0.98, 10.59, 19.92], [2.94, 1.05, 20.43], [0.98, 2.41, 20.59], [0.98, 7.91, 21.07], [2.94, 6.55, 21.24], [0.98, 5.09, 21.74], [0.98, 3.37, 22.22], [2.94, 2.88, 22.26], [2.94, 10.9, 22.51], [0.98, 9.5, 22.98], [2.94, 7.99, 23.29], [0.98, 3.03, 24.09], [2.94, 1.49, 24.41], [0.98, 0.12, 24.83], [0.99, 7.99, 25.03], [2.84, 7.63, 25.1], [2.93, 5.94, 25.84], [0.97, 4.37, 26.19], [2.92, 3.04, 26.47], [2.95, 8.77, 26.55], [0.98, 10.05, 26.99], [2.93, 0.51, 27.47], [2.94, 2.14, 28.15], [0.93, 2.57, 28.21], [1.05, 5.39, 28.27], [3.02, 6.89, 28.27], [1.01, 8.23, 28.42], [1.23, 8.16, 40.89], [3.19, 9.54, 39.74], [1.22, 8.16, 38.33], [3.18, 9.54, 36.97], [1.22, 8.16, 35.66], [3.18, 9.54, 34.32], [1.21, 8.15, 32.98], [3.18, 9.56, 31.62], [1.25, 8.26, 30.41], [1.23, 10.91, 40.89], [3.19, 1.29, 39.74], [1.22, 10.91, 38.33], [3.18, 1.29, 36.97], [1.22, 10.91, 35.66], [3.18, 1.31, 34.3], [1.22, 10.91, 33.0], [3.19, 1.3, 31.56], [1.23, 10.91, 30.43], [1.23, 2.67, 40.89], [3.19, 4.04, 39.74], [1.22, 2.66, 38.33], [3.18, 4.04, 36.97], [1.22, 2.66, 35.66], [3.18, 4.04, 34.3], [1.21, 2.67, 32.91], [3.16, 4.03, 31.58], [1.28, 2.6, 30.28], [1.23, 5.42, 40.89], [3.19, 6.79, 39.74], [1.22, 5.41, 38.33], [3.18, 6.79, 36.97], [1.22, 5.41, 35.66], [3.18, 6.78, 34.32], [1.21, 5.41, 32.92], [3.17, 6.78, 31.6], [1.2, 5.39, 30.33]], "largest_force_eV_per_A": 0.043}, "run_times": ["structure search with the learned potential PET-MAD and D3 (100 atoms): 276 s on 16 vCPUs (AMD EPYC).", "r²SCAN+rVV10 potentials and edges of a bulk crystal in our DFT code (32 atoms): 9 s on 16 vCPUs (AMD EPYC).", "HSE06 band edges of a bulk crystal in our DFT code (32 atoms): 17 s on 60 vCPUs (AMD EPYC).", "r²SCAN+rVV10 relaxation of a slab in our DFT code, 7 runs (36 to 100 atoms): 74 to 1,093 s each on 16 vCPUs (Intel Xeon).", "r²SCAN+rVV10 single point of a slab in our DFT code, 7 runs (36 to 100 atoms): 63 to 471 s each on 16 vCPUs (Intel Xeon)."]}